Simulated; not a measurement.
{"film": "amorphous In–Ga–Zn oxide (In:Ga:Zn = 1:3:6)", "defect": "an added H₂ molecule", "series": "H₂ molecules in amorphous In–Ga–Zn oxide (In:Ga:Zn = 1:3:6), from site to site", "method": "Plane-wave PAW DFT in our DFT code, at the one k-point (¼, ¼, ¼) and at the film's own fixed lattice. r²SCAN found the structures, with the middle of a smooth cutoff at 330 eV in the searches and then at 540 eV. HSE06, DD-PBE0 and HISS are single points at those structures, at 510 eV. DD-PBE0 has 1/ε∞ = 0.288 of exact exchange, by the film's calculated ε∞, and HISS is a double range-separated hybrid. An even number of electrons was relaxed without spin, and then tested for a lower magnetic state in r²SCAN, but in the hybrids only at saddles with a narrow gap. \"HSE06, relaxed\" is no single point, but has each structure converged again in HSE06. At each charge DFT relaxed starting structures about the site, and for a full shell that stayed there a learned potential proposed more. The lowest form at the site was taken, which needn't be the lowest in the cell. Where hops were searched, it then settled, step by step, into any lower minimum that it reaches with its electrons kept, either over less than 0.2 eV or, if that minimum is no hop away, by a way no higher than its lowest hop. Values are for the settled form unless they say otherwise. Only intact H₂ was searched, and a split pair may lie lower. Its turning is treated as a harmonic vibration, which is crude in a wide void. A hop moves an O or H by over 1.5 Å to another site, or changes what an H is bonded to. It keeps any trapped electrons at every minimum and saddle on its way, and in r²SCAN has a barrier back of at least 0.15 eV. Its barrier is r²SCAN's highest saddle over the start, with no zero-point energy or correction for images. Where it has several, those within 0.1 eV of that one were tested too, and some lower ones, as where its prefactor is large. Its rate adds the waiting time over any of them that lengthens the wait by a quarter or more in some method. An untested one may still be the slowest. A rate is along that one way, and counts no time in any minimum but the start. A hop's end may fall further. A single hop may be undone, so these aren't the activation energies of diffusion. Climbing-image nudged elastic bands (NEBs) ran towards the likeliest neighbouring minima. A saddle was sought at each hump, and any that converged was relaxed down both sides, until saddles, or NEBs with no hump, joined the two ends, or a few rounds had run. The lowest hops found are given, with each sort of end in turn. Rates are from harmonic transition-state theory with quantum modes and no thermal expansion, times Skodje and Truhlar's tunnelling factor for a parabolic barrier. A prefactor is one saddle's rate divided by exp(−barrier/kT), so it includes the zero-point energy, which the barrier leaves out. Every method's rate has r²SCAN's prefactor, in which any other mode within 15 cm⁻¹ of zero counts as 15. The modes are the whole cell's, at the lower cutoff. Structures and charges are r²SCAN's. In, Ga and Zn count as bonded to O within 2.65, 2.35 and 2.5 Å, and to H within 2.45, 2.2 and 2.25. A bond to O is broken or made if it passes that by 0.15 Å on both sides. Coordinates are in Å from the O, the vacant site, the H or the middle of two H.", "film's_making": "The film is modelled by 8 cubic, periodic and stoichiometric cells of 154 atoms, with no surface and no hydrogen of their own. A learned potential cooled each from a melt, at 10 K/ps from 1,900 to 700 K, at no pressure. r²SCAN relaxed the cells to zero pressure, though a cube keeps a shear stress of about 1 GPa, and aged them: it put a vacancy (neutral, and +2) or a proton at each O, or a hydride beside each metal atom, relaxed, undid that and relaxed again, and kept any form that was over 0.04 eV lower with no O–O or metal–metal bond. A wider search can still find lower ones. A sputtered or ALD film isn't made so, and its structure may differ.", "known_errors": "At 34 sites r²SCAN's search was repeated with twice the effort and another seed. Of their 50 lowest barriers, 37 stayed within 0.05 eV. The rest moved by a median of 24%, and three several-fold, mostly as the defect began in another form. At the full cutoff and with opposite finite differences, 12 hops' r²SCAN prefactors moved by 0.08 of a decade (root mean square; 20%), but the harmonic approximation itself wasn't tested. Converged again in cells eight times as large, in r²SCAN at the lower cutoff, 61 barriers moved by 0.10 eV (root mean square; 12% of their mean), and most where the defect rearranges the film widely. Nine more had saddles whose filled level lay over r²SCAN's conduction edge or within 0.3 eV of it, and at least four of those ionised. Even with their electrons kept at the defect, the nine fell by 25% on average (17% in HSE06 at those structures), and two by over 75%. At the same structures, 31 r²SCAN barriers differed in VASP by 0.05 eV (root mean square; 6%). Against the RPA at the same structures, 36 barriers of defects with H were on average 12% lower in r²SCAN, and 7 to 8% in HSE06 and DD-PBE0, while HISS's scattered by 12%. For 24 of bare vacancies, the root mean square difference was 5% in HSE06 and DD-PBE0, 10% in r²SCAN and 14% in HISS.", "lab_check": "We found no measured barrier or rate that is known to be this defect's, so these values are unchecked. Models of films' anneals and transistors' drift that were built on like calculations have missed their tests against measurements.", "cell": {"atoms": "In7 Ga21 Zn42 O84", "side_Å": 12.38, "film's_density_g/cm³": 5.44}, "site": "cell 2, site 152, an O that was chosen beside its cell's widest void", "charges": [{"charge": "0", "start": {"hydrogen_is": "H₂", "hydrogen": [{"nearest_O_Å": 2.121, "other_H_Å": 0.755, "Bader_charge_e": 0.07}, {"nearest_O_Å": 2.484, "other_H_Å": 0.755, "Bader_charge_e": -0.09}]}, "search": "33 relaxations at neighbouring places, 25 NEBs and 34 saddles", "hops": [{"hop": "from H₂ to one H on metal and a hydroxyl", "saddles_on_the_way": 1, "H_moves_Å": [1.03, 0.6], "film's_change": {"furthest_move": "Zn by 0.53 Å", "move_over_0.5_Å": "1 Zn"}, "saddle": {"its_unstable_mode_moves_most": "H", "hydrogen": [{"nearest_O_Å": 1.299, "next_O_Å": 2.77, "between_those_O_Å": 2.85, "nearest_O's_metals": "Ga at 1.89 Å (5 O), Zn at 2.00 Å (4 O), Zn at 2.05 Å (5 O)", "other_H_Å": 0.966, "Bader_charge_e": 0.39}, {"nearest_O_Å": 2.254, "its_metals": "Zn at 1.85 Å (4 O)", "other_H_Å": 0.966, "Bader_charge_e": -0.4}], "atoms_within_3.5_Å_of_the_moving_H_xyz": "H 0.00 0.00 0.00; H 0.71 -0.65 0.05; O -1.04 0.73 -0.28; Ga -1.27 -0.26 -1.87; Zn 1.33 -1.71 -1.33; Zn -2.56 0.38 0.96; O -1.76 -1.97 -0.82; O 0.20 -0.83 -2.74; Zn -0.87 2.59 -1.13; O 1.22 1.72 2.16; Zn 2.34 1.45 -1.59; O 1.02 2.81 -1.22; Zn -0.62 2.00 2.58; O 2.77 -0.44 -1.81; O 1.03 -1.40 2.89; Ga 2.00 0.25 2.81; Zn 1.68 2.94 0.71", "imaginary_wavenumber_cm⁻¹": 792}, "end": {"hydrogen_is": "one H on metal and a hydroxyl", "hydrogen": [{"nearest_O_Å": 0.988, "next_O_Å": 2.73, "between_those_O_Å": 3.37, "nearest_O's_metals": "Ga at 1.95 Å (5 O), Zn at 2.07 Å (4 O), Zn at 2.13 Å (4 O)", "other_H_Å": 1.653, "Bader_charge_e": 0.59}, {"nearest_O_Å": 2.535, "its_metals": "Zn at 1.64 Å (3 O)", "other_H_Å": 1.653, "Bader_charge_e": -0.47}]}, "end_over_the_start_eV": {"r²SCAN": 0.07, "HSE06": -0.01, "DD-PBE0": -0.02, "HISS": -0.01, "HSE06, relaxed": -0.01}, "barrier_eV": {"r²SCAN": 0.34, "HSE06": 0.34, "DD-PBE0": 0.36, "HISS": 0.44, "HSE06, relaxed": 0.34}, "barrier's_range_across_methods": {"eV": 0.1, "percent_of_their_mean": 27}, "zero-point_change_eV": -0.06, "rates": {"100 °C": {"prefactor_THz": 19.0, "log10_of_the_rate_per_second": {"r²SCAN": 8.7, "HSE06": 8.7, "DD-PBE0": 8.4, "HISS": 7.4, "HSE06, relaxed": 8.6}, "range_in_decades": 1.3, "H's_rate_over_D's": 2.9}, "250 °C": {"prefactor_THz": 7.9, "log10_of_the_rate_per_second": {"r²SCAN": 9.6, "HSE06": 9.6, "DD-PBE0": 9.4, "HISS": 8.7, "HSE06, relaxed": 9.6}, "range_in_decades": 1.0, "H's_rate_over_D's": 2.4}, "400 °C": {"prefactor_THz": 4.9, "log10_of_the_rate_per_second": {"r²SCAN": 10.2, "HSE06": 10.1, "DD-PBE0": 10.0, "HISS": 9.4, "HSE06, relaxed": 10.1}, "range_in_decades": 0.7, "H's_rate_over_D's": 2.1}}}, {"hop": "from H₂ to one H on metal and a hydroxyl", "saddles_on_the_way": 1, "H_moves_Å": [1.27, 1.54], "film's_change": {"furthest_move": "O by 0.83 Å", "move_over_0.5_Å": "1 O"}, "saddle": {"its_unstable_mode_moves_most": "H", "hydrogen": [{"nearest_O_Å": 2.254, "its_metals": "Zn at 1.75 Å (3 O)", "other_H_Å": 1.02, "Bader_charge_e": -0.41}, {"nearest_O_Å": 1.247, "next_O_Å": 2.44, "between_those_O_Å": 2.81, "nearest_O's_metals": "Ga at 1.86 Å (4 O), Zn at 1.95 Å (4 O), Zn at 1.97 Å (4 O)", "other_H_Å": 1.02, "Bader_charge_e": 0.43}], "atoms_within_3.5_Å_of_the_moving_H_xyz": "H 0.00 0.00 0.00; H -0.87 -0.19 -0.50; O 0.90 0.27 0.82; Ga -0.29 0.92 2.11; Zn -0.79 -1.00 -2.05; O 0.41 -2.41 0.11; Zn 1.77 -1.43 1.30; O 0.65 0.28 -2.56; O -1.17 -0.76 2.29; Zn 2.28 1.45 0.12; Ga -1.04 -2.32 1.20; O -0.92 2.49 1.55; Zn 0.15 2.15 -2.29; O 1.18 2.83 -0.69; O 3.27 0.11 -0.92; Ga 2.41 -0.28 -2.44", "imaginary_wavenumber_cm⁻¹": 901}, "end": {"hydrogen_is": "one H on metal and a hydroxyl", "hydrogen": [{"nearest_O_Å": 2.503, "its_metals": "Zn at 1.67 Å (3 O), Ga at 1.98 Å (4 O)", "other_H_Å": 2.005, "Bader_charge_e": -0.48}, {"nearest_O_Å": 0.979, "next_O_Å": 2.34, "between_those_O_Å": 2.8, "nearest_O's_metals": "Ga at 1.91 Å (4 O), Zn at 2.00 Å (4 O), Zn at 2.06 Å (4 O)", "other_H_Å": 2.005, "Bader_charge_e": 0.6}]}, "end_over_the_start_eV": {"r²SCAN": 0.67, "HSE06": 0.62, "DD-PBE0": 0.61, "HISS": 0.69, "HSE06, relaxed": 0.62}, "barrier_eV": {"r²SCAN": 0.9, "HSE06": 0.89, "DD-PBE0": 0.9, "HISS": 0.98, "HSE06, relaxed": 0.9}, "barrier's_range_across_methods": {"eV": 0.09, "percent_of_their_mean": 10}, "zero-point_change_eV": -0.03, "rates": {"100 °C": {"prefactor_THz": 3.5, "log10_of_the_rate_per_second": {"r²SCAN": 0.4, "HSE06": 0.5, "DD-PBE0": 0.3, "HISS": -0.7, "HSE06, relaxed": 0.4}, "range_in_decades": 1.2, "H's_rate_over_D's": 3.0}, "250 °C": {"prefactor_THz": 1.5, "log10_of_the_rate_per_second": {"r²SCAN": 3.5, "HSE06": 3.6, "DD-PBE0": 3.5, "HISS": 2.7, "HSE06, relaxed": 3.5}, "range_in_decades": 0.9, "H's_rate_over_D's": 2.4}, "400 °C": {"prefactor_THz": 0.94, "log10_of_the_rate_per_second": {"r²SCAN": 5.2, "HSE06": 5.3, "DD-PBE0": 5.2, "HISS": 4.6, "HSE06, relaxed": 5.3}, "range_in_decades": 0.7, "H's_rate_over_D's": 2.1}}}, {"hop": "H₂ moves to another place", "saddles_on_the_way": 1, "H_moves_Å": [3.98, 5.13], "film's_change": {"furthest_move": "O by 1.16 Å", "move_over_0.5_Å": "8 O and 2 Zn", "bonds_broken": "1 In–O and 5 Zn–O", "bonds_made": "1 In–O and 2 Zn–O"}, "saddle": {"its_unstable_mode_moves_most": "H", "hydrogen": [{"nearest_O_Å": 1.66, "its_metals": "Zn at 2.24 Å (4 O), Zn at 2.24 Å (4 O)", "other_H_Å": 0.762, "Bader_charge_e": 0.15}, {"nearest_O_Å": 2.204, "its_metals": "Zn at 1.96 Å (4 O), Zn at 2.08 Å (4 O)", "other_H_Å": 0.762, "Bader_charge_e": -0.17}], "atoms_within_3.5_Å_of_the_moving_H_xyz": "H 0.00 0.00 0.00; H -0.23 -0.68 -0.26; Zn -0.46 -0.15 1.90; Zn 1.92 0.79 0.01; O 1.50 -0.32 1.59; O -0.51 1.77 1.27; O 1.05 0.64 -1.96; O -1.25 -1.48 -1.30; Zn -0.82 0.23 -2.22; O -2.34 -0.22 1.20; Zn -2.27 1.49 0.20; Zn -2.56 -1.79 0.08; O -1.97 1.85 -1.97; Zn 2.36 -0.73 -2.42", "imaginary_wavenumber_cm⁻¹": 216}, "end": {"hydrogen_is": "H₂", "hydrogen": [{"nearest_O_Å": 2.287, "its_metals": "Zn at 1.96 Å (4 O), Zn at 1.97 Å (3 O)", "other_H_Å": 0.79, "Bader_charge_e": -0.12}, {"nearest_O_Å": 1.777, "its_metals": "Zn at 2.02 Å (3 O), Zn at 2.19 Å (4 O)", "other_H_Å": 0.79, "Bader_charge_e": 0.11}]}, "end_over_the_start_eV": {"r²SCAN": 1.46, "HSE06": 1.47, "DD-PBE0": 1.51, "HISS": 1.59, "HSE06, relaxed": 1.47}, "barrier_eV": {"r²SCAN": 1.7, "HSE06": 1.68, "DD-PBE0": 1.7, "HISS": 1.79, "HSE06, relaxed": 1.68}, "barrier's_range_across_methods": {"eV": 0.12, "percent_of_their_mean": 7}, "zero-point_change_eV": 0.02, "rates": {"100 °C": {"prefactor_THz": 8.7, "log10_of_the_rate_per_second": {"r²SCAN": -10.0, "HSE06": -9.7, "DD-PBE0": -10.0, "HISS": -11.3, "HSE06, relaxed": -9.7}, "range_in_decades": 1.6, "H's_rate_over_D's": 0.9}, "250 °C": {"prefactor_THz": 10.0, "log10_of_the_rate_per_second": {"r²SCAN": -3.4, "HSE06": -3.1, "DD-PBE0": -3.4, "HISS": -4.3, "HSE06, relaxed": -3.1}, "range_in_decades": 1.1, "H's_rate_over_D's": 1.1}, "400 °C": {"prefactor_THz": 11.0, "log10_of_the_rate_per_second": {"r²SCAN": 0.3, "HSE06": 0.5, "DD-PBE0": 0.3, "HISS": -0.4, "HSE06, relaxed": 0.5}, "range_in_decades": 0.9, "H's_rate_over_D's": 1.2}}}]}], "note_on_the_runs": "A run of rough relaxations has up to four, with the time of all and the steps of the longest.", "run_times": ["rough r²SCAN relaxations of a search, in our DFT code, 9 runs (156 atoms): 99 to 328 s each on 8 vCPUs (AMD EPYC, Intel Xeon).", "rough r²SCAN bands, with their saddles and descents, in our DFT code, 25 runs (156 atoms): 127 to 1,395 s each on 8 vCPUs (AMD EPYC, Intel Xeon).", "r²SCAN saddle search and single point, in our DFT code, 3 runs (156 atoms): 160 to 210 s each on 8 vCPUs (AMD EPYC).", "single points in HSE06, DD-PBE0, HISS, with the search for lower states, in our DFT code, 6 runs (156 atoms): 35 to 45 s each on one H200.", "HSE06 saddle search and single point, in our DFT code, 3 runs (156 atoms): 21 to 24 s each on one H200.", "r²SCAN relaxation and single point, in our DFT code, 3 runs (156 atoms): 125 to 144 s each on 8 vCPUs (AMD EPYC).", "HSE06 relaxation and single point, in our DFT code, 3 runs (156 atoms): 19 to 20 s each on one H200.", "the whole cell's rough r²SCAN force constants, by finite differences, in our DFT code, 4 runs (156 atoms): 134 to 138 s each on one H200."]}